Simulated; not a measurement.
{"material": "Pm-3m HfIr₃(100) on Fdd2 Ba₃P₄(010)", "family": "metals on semiconductors and insulators", "design": {"substrate": "Ba3P4", "film": "HfIr3", "fit": 1}, "method": "One abrupt interface between two stoichiometric slabs in vacuum, at 0 K, with the film strained to the substrate. Indices are on the axes of each space group's standard setting. Each crystal was relaxed beforehand in r²SCAN+rVV10 in VASP. The learned potential PET-MAD ranked its faces and endings, and with D3 chose the arrangement, and but for magnetic metals and some other magnets set the film's thinning and inner displacements and each slab's far face, which DFT holds as they are. r²SCAN+rVV10 in our DFT code (PAW, 480 eV, dipole correction) relaxed up to 6 Å on each side of the interface, and the same atoms of each slab alone, for up to three pairs of endings. The values are those of the pair with the highest work of separation less the cost of its two cuts, which is the potential's less what the bare slabs gain in DFT. Band edges are those of the unstrained bulk crystals in HSE06, plus any spin–orbit shift from r²SCAN in VASP, lined up by the atoms' potentials in each slab's middle, and followed to the interface along any field there.", "check_against_measurements": {"summary": "The barriers were compared with published measurements on 249 pairs, whatever face was measured and with a pair's two barriers related by its measured gap, and were 0.45 eV off for electrons and 0.53 for holes (root mean square), with the largest misses on wide gaps. Their differences between two substrates under one metal beat predicting none, though for electrons only narrowly without the gaps of over 5 eV, but those between two metals on one substrate didn't: they were 0.44 eV off against 0.38, though 70% of those measured at 0.2 eV or more had the right sign. The works were compared with those of 62 pairs, mostly from liquid drops on ceramics or glass and then raised by 28% (the median by which the solid metals' calculated surface energies exceed their liquids' measured surface tensions), and were 0.76 J/m² too high on average, most of all on nitrides, SiC and diamond, and their differences were worse than predicting none (1.04 against 0.54 J/m²). The dipole is unchecked. Where two metals' barriers were calculated to differ by 0.65 eV or more, the measured difference was typically a third of that, so a ranking of metals is the calculation's, and may not hold in real contacts. The 25 electron barriers that were calculated at 0.6 eV or less, with 1.5 eV or more for holes, were 0.5 eV too low on average. About a fifth of the library was added after this comparison: most of its magnets, ordered alloys and semimetals, every crystal of over 24 atoms, and those with Pr, Nd or a noble gas. Eleven electron barriers with those metals, seven of them Cr's, were then 0.77 eV off, or 0.43 without Cr on BN, which was 2.2 eV too low. Three more were stopped unfinished.", "properties": {"electron barrier": {"bar": "missed, with an error in a change of substrate of 0.63 eV, against a bar of 0.40 and 1.31 for predicting no change", "least_change_taken_as_resolved": "0.65 eV"}, "hole barrier": {"bar": "missed, with an error in a change of substrate of 0.80 eV, against a bar of 0.40 and 1.71 for predicting no change", "least_change_taken_as_resolved": "0.8 eV"}}, "failed": {"a barrier's change between two metals on one substrate": "an error of 0.44 eV, against a bar of 0.40 and 0.38 for predicting no change", "work of separation": "an error in a change of 1.04 J/m², against a bar of 0.45 and 0.54 for predicting no change"}}, "known_limit": "Against measurements of liquid metals on crystals with a gap, this method's works of separation did worse than predicting no change. They are those of ideal, clean faces, and can be many times the measured ones, above all on diamond, SiC and nitrides. Our DFT code often warns that a k-mesh, which is shifted off Γ, lacks the crystal's symmetry. For 107 bulk crystals with that warning, the HSE06 gaps were within 0.1 eV of VASP's. Its effect on the slabs is untested.", "warnings": ["Nothing tests how far the two crystals would react in time, or whether this interface could be grown. Other faces, endings or oxygen contents can give very different values."], "caution": "Some of these results are doubtful; see the notes after them.", "substrate": {"formula": "Ba3P4", "space_group": "Fdd2", "lattice_lengths_A": [14.824, 18.217, 6.184], "face": "(010)", "cells_in_the_ending": 1, "outer_planes_before_relaxing": "BaP, BaP₂ at 1.5 Å, BaP at 2.9 Å", "on_the_relaxed_bare_face": "each element's outermost atom lies at a depth of 0.0 Å for Ba and 0.1 Å for P", "hse06_gap_eV": 1.07, "r2scan_rvv10_gap_without_spin_orbit_coupling_eV": 0.64, "spin_orbit_coupling_included": true, "bare_ionisation_energy_eV": 3.34, "bare_electron_affinity_eV": 2.27}, "film": {"formula": "HfIr3", "space_group": "Pm-3m", "lattice_lengths_A": [3.926, 3.926, 3.926], "face": "(100)", "cells_in_the_ending": 1, "outer_planes_before_relaxing": "Ir₂, HfIr at 2.0 Å", "on_the_relaxed_bare_face": "each element's outermost atom lies at a depth of 0.0 Å for Ir and 1.9 Å for Hf", "note": "The lattice lengths are the unstrained crystal's, and the bare levels the strained film's.", "bare_work_function_eV": 5.18}, "fit": "6 cells of HfIr₃(100) on 2 of Ba₃P₄(010), with [001] along [101], in 91.7 Å² and 142 atoms; the film is strained by +3.8% and −4.5% in the plane and +0.7% along its normal", "values": {"electron_barrier_eV": 0.56, "hole_barrier_eV": 0.51, "work_of_separation_J_per_m2": 3.25, "shortest_distance_across_A": 2.26, "interface_dipole_eV": 2.35}, "standard_errors": {}, "definitions": {"electron_barrier_eV": "The substrate's conduction edge less the Fermi level.", "hole_barrier_eV": "The Fermi level less the substrate's valence edge.", "work_of_separation_J_per_m2": "The energy to part the interface into two relaxed slabs, with the film still strained.", "shortest_distance_across_A": "The shortest distance between an atom of the substrate and one of the film.", "interface_dipole_eV": "How far joining raises the film's levels against the substrate's, from where a common vacuum level puts them."}, "search": ["the learned potential PET-MAD, with D3's dispersion, relaxed 32 placings of 2 pairs of endings, and has a work of separation of 3.10 J/m² for this one", "Ba₃P₄ ends, before relaxing and in one cell of its face, in BaP, BaP₂ at 1.5 Å, BaP at 2.9 Å", "HfIr₃ ends, before relaxing and in one cell of its face, in Ir₂, HfIr at 2.0 Å"], "other_endings": ["in the same DFT with HfIr₃ ending in HfIr, Ir₂ at 2.0 Å, which ranks 1.14 J/m² behind: electron barrier 0.36 eV, hole barrier 0.71 eV, dipole +2.28 eV and work of separation 2.09 J/m², with a bare work function of 4.90 eV for HfIr₃ and Ir–P nearest across (its joined cell's furthest atom, of P, moved 1.57 Å; less sure, for a rearranged joined cell and the start of a reaction or of mixing)"], "bonding": "shortest distance across 2.26 Å (Ir–P, the film's atom first); contacts within 1.17 times their covalent radii and 0.7 Å of both atoms' shortest: Ir–P 21.8 per nm² at 2.26–2.48 Å", "structure": {"cell_A": [[3.092, 7.412, 0.0], [-9.276, 7.412, 0.0], [0.0, 0.0, 46.08]], "symbols": "Ba P P Ba P P Ba Ba P P Ba P P Ba Ba P P Ba P P Ba Ba P P Ba P P Ba Ba P P Ba P P Ba Ba P P Ba P P Ba Ba P P Ba P P Ba Ba P P Ba P P Ba Ba P P Ba P P Ba Ba P P Ba P P Ba Hf Ir Ir Ir Hf Ir Ir Ir Hf Ir Ir Ir Hf Ir Ir Ir Hf Ir Ir Ir Hf Ir Ir Ir Hf Ir Ir Ir Hf Ir Ir Ir Hf Ir Ir Ir Hf Ir Ir Ir Hf Ir Ir Ir Hf Ir Ir Ir Hf Ir Ir Ir Hf Ir Ir Ir Hf Ir Ir Ir Hf Ir Ir Ir Hf Ir Ir Ir Hf Ir Ir Ir", "substrate_atoms": 70, "positions_from_the_learned_potential_A": [[-7.52, 11.29, 6.74], [-1.36, 5.07, 6.8], [-0.04, 6.25, 8.14], [-6.14, 14.69, 8.37], [-6.21, 8.54, 8.08], [-7.56, 9.7, 9.48], [-1.42, 3.57, 9.68], [0.05, 7.35, 11.23], [-6.05, 13.37, 11.34], [-1.58, 4.86, 12.69], [-7.73, 11.12, 12.74], [-4.68, 9.96, 12.8], [-6.05, 8.85, 14.14], [-9.22, 7.49, 14.22], [-1.49, 3.78, 15.82], [1.68, 5.14, 15.9], [-6.22, 13.67, 17.24], [-6.18, 7.41, 17.3], [-0.04, 1.15, 17.35], [-4.51, 9.68, 18.69], [-7.68, 11.04, 18.78], [-3.04, 7.33, 20.37], [0.13, 5.98, 20.46], [1.51, 4.86, 21.8], [-1.54, 3.71, 21.85], [-7.77, 9.96, 21.91], [0.28, 1.54, 23.46], [-6.04, 7.51, 23.27], [1.45, 4.2, 24.88], [-1.66, 5.15, 24.47], [0.41, 5.61, 27.91], [-8.36, 7.25, 26.55], [-5.29, 7.76, 27.57], [-7.56, 9.84, 28.18], [-1.35, 3.16, 26.75], [-4.43, 3.88, 6.74], [-4.45, 12.48, 6.8], [-6.22, 6.25, 8.14], [-3.05, 7.27, 8.37], [-0.02, 8.54, 8.08], [-1.38, 9.7, 9.48], [-4.51, 10.98, 9.68], [-6.13, 7.35, 11.23], [-2.96, 5.96, 11.34], [-4.68, 12.27, 12.69], [-4.63, 3.71, 12.74], [-1.58, 2.55, 12.8], [0.13, 8.85, 14.14], [-3.04, 7.49, 14.22], [-4.58, 11.2, 15.82], [-4.51, 5.14, 15.9], [-3.13, 6.26, 17.24], [0.0, 7.41, 17.3], [-3.13, 8.57, 17.35], [-1.42, 2.27, 18.69], [-1.49, 11.04, 18.78], [-6.13, 14.75, 20.37], [-6.05, 5.98, 20.46], [-4.68, 4.86, 21.8], [-4.63, 11.12, 21.85], [-1.58, 9.96, 21.91], [-2.84, 8.92, 23.42], [0.12, 7.52, 23.31], [-4.73, 4.08, 24.92], [-4.71, 12.6, 24.45], [-5.54, 4.94, 28.2], [-2.36, 7.14, 26.6], [0.91, 7.7, 27.45], [-1.31, 9.69, 28.16], [-4.68, 10.64, 26.77], [-6.45, 7.3, 39.34], [-7.48, 9.77, 39.34], [-5.67, 9.15, 37.42], [-8.25, 7.92, 37.4], [-6.45, 7.3, 35.39], [-7.48, 9.77, 35.43], [-5.68, 9.16, 33.42], [-8.23, 7.92, 33.44], [-6.42, 7.3, 31.45], [-7.45, 9.79, 31.46], [-5.62, 9.12, 29.42], [-8.18, 7.98, 29.57], [-4.91, 11.01, 39.34], [-5.93, 13.47, 39.34], [-4.13, 12.86, 37.42], [-6.71, 11.62, 37.4], [-4.91, 11.01, 35.39], [-5.93, 13.48, 35.43], [-4.1, 12.86, 33.44], [-6.72, 11.63, 33.44], [-4.93, 11.03, 31.48], [-5.94, 13.49, 31.54], [-4.37, 12.87, 29.41], [-6.74, 11.59, 29.48], [0.76, 4.83, 39.34], [-0.26, 7.3, 39.34], [1.54, 6.68, 37.42], [-1.04, 5.45, 37.4], [0.76, 4.83, 35.39], [-0.27, 7.3, 35.43], [1.51, 6.68, 33.44], [-1.03, 5.44, 33.44], [0.73, 4.85, 31.43], [-0.26, 7.3, 31.41], [1.95, 6.69, 29.35], [-1.29, 5.34, 29.43], [-0.78, 1.12, 39.34], [-1.81, 3.59, 39.34], [-0.01, 2.98, 37.42], [0.51, 9.15, 37.4], [-0.78, 1.12, 35.39], [-1.81, 3.6, 35.43], [0.0, 2.99, 33.43], [0.5, 9.15, 33.45], [-0.76, 1.13, 31.5], [-1.88, 3.58, 31.47], [-0.07, 2.99, 29.58], [0.55, 9.05, 29.4], [-2.85, 6.06, 39.34], [-3.87, 8.53, 39.34], [-2.07, 7.92, 37.42], [-4.65, 6.68, 37.4], [-2.85, 6.07, 35.39], [-3.87, 8.54, 35.43], [-2.05, 7.92, 33.43], [-4.66, 6.69, 33.45], [-2.86, 6.05, 31.57], [-3.87, 8.54, 31.46], [-2.05, 7.92, 29.55], [-4.57, 6.67, 29.45], [-1.3, 9.77, 39.34], [-5.42, 4.83, 39.34], [-3.61, 4.21, 37.42], [-3.1, 10.39, 37.4], [-1.3, 9.77, 35.39], [-5.42, 4.83, 35.43], [-3.65, 4.2, 33.45], [-3.11, 10.38, 33.44], [-1.3, 9.77, 31.47], [-5.42, 4.83, 31.41], [-3.59, 4.14, 29.33], [-3.11, 10.38, 29.47]], "relaxed_positions_A": [[-7.52, 11.29, 6.74], [-1.36, 5.07, 6.8], [-0.04, 6.25, 8.14], [-6.14, 14.69, 8.37], [-6.21, 8.54, 8.08], [-7.56, 9.7, 9.48], [-1.42, 3.57, 9.68], [0.05, 7.35, 11.23], [-6.05, 13.37, 11.34], [-1.58, 4.86, 12.69], [-7.73, 11.12, 12.74], [-4.68, 9.96, 12.8], [-6.05, 8.85, 14.14], [-9.22, 7.49, 14.22], [-1.49, 3.78, 15.82], [1.68, 5.14, 15.9], [-6.22, 13.67, 17.24], [-6.18, 7.41, 17.3], [-0.04, 1.15, 17.35], [-4.51, 9.68, 18.69], [-7.68, 11.04, 18.78], [-3.04, 7.33, 20.37], [0.13, 5.98, 20.46], [1.51, 4.86, 21.8], [-1.54, 3.71, 21.85], [-7.77, 9.96, 21.91], [0.27, 1.47, 23.41], [-6.08, 7.48, 23.23], [1.39, 4.14, 24.86], [-1.63, 5.04, 24.58], [0.28, 5.63, 28.21], [-8.19, 7.22, 26.84], [-4.05, 8.32, 28.53], [-7.61, 9.73, 28.56], [-1.37, 3.17, 27.0], [-4.43, 3.88, 6.74], [-4.45, 12.48, 6.8], [-6.22, 6.25, 8.14], [-3.05, 7.27, 8.37], [-0.02, 8.54, 8.08], [-1.38, 9.7, 9.48], [-4.51, 10.98, 9.68], [-6.13, 7.35, 11.23], [-2.96, 5.96, 11.34], [-4.68, 12.27, 12.69], [-4.63, 3.71, 12.74], [-1.58, 2.55, 12.8], [0.13, 8.85, 14.14], [-3.04, 7.49, 14.22], [-4.58, 11.2, 15.82], [-4.51, 5.14, 15.9], [-3.13, 6.26, 17.24], [0.0, 7.41, 17.3], [-3.13, 8.57, 17.35], [-1.42, 2.27, 18.69], [-1.49, 11.04, 18.78], [-6.13, 14.75, 20.37], [-6.05, 5.98, 20.46], [-4.68, 4.86, 21.8], [-4.63, 11.12, 21.85], [-1.58, 9.96, 21.91], [-2.83, 8.85, 23.39], [0.12, 7.49, 23.23], [-4.83, 4.02, 25.01], [-4.69, 12.59, 24.61], [-5.57, 4.9, 28.44], [-2.07, 7.3, 26.47], [1.03, 7.68, 27.82], [-1.23, 9.64, 28.46], [-5.02, 10.88, 27.18], [-6.51, 7.2, 39.69], [-7.53, 9.66, 39.68], [-5.73, 9.05, 37.77], [-8.31, 7.82, 37.74], [-6.51, 7.2, 35.74], [-7.53, 9.67, 35.78], [-5.72, 9.06, 33.78], [-8.29, 7.82, 33.8], [-6.47, 7.2, 31.81], [-7.54, 9.69, 31.85], [-5.73, 9.07, 29.84], [-8.24, 7.88, 29.92], [-4.96, 10.9, 39.69], [-5.99, 13.37, 39.68], [-4.18, 12.76, 37.77], [-6.76, 11.52, 37.74], [-4.96, 10.9, 35.74], [-5.99, 13.38, 35.78], [-4.16, 12.75, 33.79], [-6.76, 11.53, 33.77], [-4.97, 10.93, 31.76], [-6.0, 13.39, 31.87], [-4.26, 12.82, 29.85], [-6.86, 11.52, 29.87], [0.71, 4.73, 39.69], [-0.32, 7.19, 39.68], [1.49, 6.58, 37.77], [-1.09, 5.34, 37.74], [0.71, 4.73, 35.74], [-0.32, 7.2, 35.78], [1.47, 6.58, 33.8], [-1.1, 5.35, 33.79], [0.65, 4.74, 31.83], [-0.28, 7.2, 31.75], [1.9, 6.57, 29.69], [-1.37, 5.22, 29.74], [-0.84, 1.02, 39.69], [-1.86, 3.49, 39.68], [-0.06, 2.87, 37.77], [0.45, 9.05, 37.74], [-0.84, 1.02, 35.74], [-1.86, 3.49, 35.78], [-0.08, 2.88, 33.79], [0.44, 9.05, 33.78], [-0.8, 1.04, 31.85], [-1.95, 3.48, 31.8], [-0.11, 2.93, 29.93], [0.55, 8.95, 29.76], [-2.9, 5.96, 39.69], [-3.92, 8.43, 39.68], [-2.12, 7.81, 37.77], [-4.7, 6.58, 37.74], [-2.9, 5.96, 35.74], [-3.93, 8.43, 35.78], [-2.1, 7.82, 33.77], [-4.7, 6.58, 33.78], [-2.91, 5.97, 31.87], [-3.9, 8.45, 31.79], [-2.06, 7.77, 29.76], [-4.68, 6.55, 29.83], [-1.35, 9.67, 39.69], [-5.47, 4.72, 39.68], [-3.67, 4.11, 37.77], [-3.15, 10.29, 37.74], [-1.35, 9.67, 35.74], [-5.47, 4.73, 35.78], [-3.69, 4.1, 33.79], [-3.16, 10.28, 33.77], [-1.36, 9.65, 31.77], [-5.48, 4.7, 31.78], [-3.68, 4.05, 29.71], [-3.15, 10.28, 29.69]], "largest_force_eV_per_A": 0.051}, "notes_on_the_results": {"warnings": ["The joined cell has rearranged, moving an atom of P in Ba₃P₄ by 3.0 Å, and another search could end elsewhere.", "The crystals have begun to react or mix, and the values include that. These atoms have lost at least half of their shortest bonds to their own crystal, and are bonded to the other: 6 P of Ba₃P₄ (from P to Ir)."]}, "run_times": ["structure search with the learned potential PET-MAD and D3 (142 atoms): 337 s on 16 vCPUs (AMD EPYC).", "r²SCAN+rVV10 potentials and edges of a bulk crystal in our DFT code (14 atoms): 18 s on 16 vCPUs (Intel Xeon).", "HSE06 band edges of a bulk crystal in our DFT code (14 atoms): 19 s on 16 vCPUs (AMD EPYC).", "r²SCAN+rVV10 relaxation of a slab in our DFT code, 5 runs (70 to 142 atoms): 53 to 2,155 s each on 16 vCPUs (Intel Xeon).", "r²SCAN+rVV10 single point of a slab in our DFT code, 2 runs (142 atoms): 407 to 507 s each on 60 vCPUs (Intel Xeon).", "r²SCAN+rVV10 single point of a slab in our DFT code, 3 runs (70 to 72 atoms): 93 to 126 s each on 16 vCPUs (Intel Xeon)."]}